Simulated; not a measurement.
{"formula": "MnRhSi", "space_group": "Ima2", "property": "Bader charges", "method": {"name": "r²SCAN, with Bader's analysis of the density", "program": "our DFT code", "known_error": "In our tests on over 100 crystals, our DFT code's and VASP's mean charges of an element differed by 0.01 e in the median, and by about 0.3 e at most, in perchlorates, where our DFT code's match a calculation with all the electrons."}, "notes": ["Sites are numbered by element in the order of the structure's list, and are given only where an element's atoms differ by 0.05 e or more.", "A Bader charge is not an oxidation state: in a salt it's usually smaller, and in an alloy it also counts how the atoms share the space.", "Our own script averages the atoms' charges, and gives any maximum of the density on a bond between two like atoms of a non-metal or metalloid to those atoms.", "Electrons between the atoms, as in an electride, count as an atom's unless the density has a maximum there.", "The remaining notes are on the crystal's structure and ground state.", "r²SCAN can give a metal moments that are too large, or that the real one lacks, and can choose the wrong order.", "r²SCAN's large moments on Mn made several metals' volumes over 5% too large in our tests."], "structure": {"cell": {"a": 7.03, "b": 11.013, "c": 6.389}, "sites": [["Mn", "4b", 0.25, 0.009, 0], ["Mn", "4b", 0.25, 0.2122, 0.3803], ["Mn", "4b", 0.25, 0.6955, 0.8912], ["Rh", "4a", 0, 0, 0.3356], ["Rh", "8c", 0.0219, 0.6289, 0.2231], ["Si", "4b", 0.25, 0.0176, 0.5948], ["Si", "8c", 0.0069, 0.6667, 0.5925]], "relaxed_in": "r²SCAN", "starting_structure": "a guess, made by putting other elements into another crystal's structure, and relaxing or resizing it with learned potentials"}, "values": {"mean_charges_e": {"Mn": 0.84, "Rh": -1.01, "Si": 0.17}, "charges_of_unlike_sites_e": {"Si1": 0.5, "Si2": 0.01}, "mean_basin_volumes_Å3": {"Mn": 10.9, "Rh": 17.4, "Si": 12.9}}, "ground_state": {"method": "r²SCAN", "program": "our DFT code", "energy_above_hull_meV_per_atom": 0, "magnetic_order": "ferromagnetic"}, "run_times": {"this_property": ["Our DFT code, r²SCAN single point with Bader charges (18 atoms, 384 k-points, spin-polarised): 2.2 min on 16 vCPUs (Intel Xeon)."]}}